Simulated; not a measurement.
{"formula": "CaAlSiN3", "space_group": "P2_1", "property": "Raman spectrum", "method": {"name": "harmonic modes at Γ, from force constants, Born charges and Raman tensors by perturbation theory in r²SCAN, with Placzek's formula for a powder's areas at 532 nm and 300 K, off resonance", "program": "The DFT code, with our own scripts for the modes, their symmetries and their areas", "known_error": "In our tests on 40 insulators, half of 110 measured Raman lines were met within 1.4%, and nine in ten within 7%; the line of largest area was the one that is measured strongest in 8 of 10 crystals (whose spectra we took from memory), and no efficiency was set against a measured one."}, "notes": ["Strongest means of largest area. Widths aren't calculated, and a narrow line may stand taller.", "Only a few kinds of bond are examined in naming a mode's motion, so it may also stretch others.", "Stability away from Γ wasn't calculated.", "The remaining notes are on the crystal's structure and ground state.", "The gap in r²SCAN is typically 20 to 30% too narrow, by our tests."], "structure": {"cell": {"a": 5.648, "b": 5.043, "c": 5.662, "beta": 119.6}, "sites": [["Ca", "2a", 0.1905, 0, 0.0059], ["Al", "2a", 0.1683, 0.4686, 0.6528], ["Si", "2a", 0.4833, 0.9722, 0.6499], ["N", "2a", 0.1739, 0.1059, 0.5836], ["N", "2a", 0.2604, 0.5061, 0.0166], ["N", "2a", 0.4213, 0.6305, 0.5672]], "relaxed_in": "r²SCAN", "starting_structure": "a guess, made by putting other elements into another crystal's structure, and relaxing or resizing it with learned potentials"}, "values": {"lines_allowed_by_symmetry": 33, "strongest_line_cm-1": 318, "strongest_line_percent_of_area": 17, "strongest_line_efficiency_1e-9_per_cm_per_sr": 16, "total_efficiency_1e-9_per_cm_per_sr": 97, "lines": [{"frequency_cm-1": 183, "symmetry": "A", "area_percent_of_strongest": 7, "kinetic_energy_and_motion": "Ca 79%"}, {"frequency_cm-1": 195, "symmetry": "A", "area_percent_of_strongest": 13, "kinetic_energy_and_motion": "Ca 79%"}, {"frequency_cm-1": 213, "symmetry": "B", "area_percent_of_strongest": 19, "kinetic_energy_and_motion": "Ca 75%"}, {"frequency_cm-1": 226, "symmetry": "A", "area_percent_of_strongest": 32, "kinetic_energy_and_motion": "Ca 73%"}, {"frequency_cm-1": 237, "symmetry": "B", "area_percent_of_strongest": 7, "kinetic_energy_and_motion": "Ca 89%"}, {"frequency_cm-1": 263, "symmetry": "A", "area_percent_of_strongest": 65, "kinetic_energy_and_motion": "N 52%, Al 23%, Si 17%"}, {"frequency_cm-1": 286, "symmetry": "B", "area_percent_of_strongest": 2, "kinetic_energy_and_motion": "Ca 69%, N 16%"}, {"frequency_cm-1": 318, "symmetry": "A", "area_percent_of_strongest": 100, "kinetic_energy_and_motion": "N 85%"}, {"frequency_cm-1": 322, "symmetry": "B", "area_percent_of_strongest": 11, "kinetic_energy_and_motion": "N 88%"}, {"frequency_cm-1": 331, "symmetry": "A", "area_percent_of_strongest": 8, "kinetic_energy_and_motion": "Al 33%, N 29%, Si 23%"}, {"frequency_cm-1": 388, "symmetry": "B", "area_percent_of_strongest": 17, "kinetic_energy_and_motion": "N 52%, Al 40%"}, {"frequency_cm-1": 401, "symmetry": "A", "area_percent_of_strongest": 4, "kinetic_energy_and_motion": "Al 42%, N 35%, Si 22%"}, {"frequency_cm-1": 404, "symmetry": "B", "area_percent_of_strongest": 3, "kinetic_energy_and_motion": "N 61%, Si 23%, Al 16%"}, {"frequency_cm-1": 419, "symmetry": "A", "area_percent_of_strongest": 29, "kinetic_energy_and_motion": "N 59%, Al 21%, Si 16%"}, {"frequency_cm-1": 430, "symmetry": "B", "area_percent_of_strongest": 9, "kinetic_energy_and_motion": "N 54%, Al 29%, Si 15%"}, {"frequency_cm-1": 433, "symmetry": "A", "area_percent_of_strongest": 34, "kinetic_energy_and_motion": "N 55%, Al 30%"}, {"frequency_cm-1": 506, "symmetry": "B", "area_percent_of_strongest": 10, "kinetic_energy_and_motion": "N 56%, Al 42%"}, {"frequency_cm-1": 508, "symmetry": "A", "area_percent_of_strongest": 33, "kinetic_energy_and_motion": "N 66%, Al 23%"}, {"frequency_cm-1": 532, "symmetry": "B", "area_percent_of_strongest": 9, "kinetic_energy_and_motion": "Al 49%, N 26%, Si 25%"}, {"frequency_cm-1": 556, "symmetry": "A", "area_percent_of_strongest": 41, "kinetic_energy_and_motion": "Si 48%, N 34%, Al 18%"}, {"frequency_cm-1": 588, "symmetry": "B", "area_percent_of_strongest": "<1", "kinetic_energy_and_motion": "N 42%, Si 40%, Al 17%"}, {"frequency_cm-1": 594, "symmetry": "A", "area_percent_of_strongest": 22, "kinetic_energy_and_motion": "Si 43%, Al 41%, N 15%"}, {"frequency_cm-1": 624, "symmetry": "B", "area_percent_of_strongest": 2, "kinetic_energy_and_motion": "Si 55%, Al 25%, N 19%"}, {"frequency_cm-1": 703, "symmetry": "A", "area_percent_of_strongest": 16, "kinetic_energy_and_motion": "N 79%; stretches Si–N"}, {"frequency_cm-1": 721, "symmetry": "B", "area_percent_of_strongest": 6, "kinetic_energy_and_motion": "N 77%"}, {"frequency_cm-1": 727, "symmetry": "A", "area_percent_of_strongest": 15, "kinetic_energy_and_motion": "N 77%, Al 19%"}, {"frequency_cm-1": 783, "symmetry": "B", "area_percent_of_strongest": 4, "kinetic_energy_and_motion": "N 74%, Si 23%; stretches Si–N"}, {"frequency_cm-1": 842, "symmetry": "B", "area_percent_of_strongest": 12, "kinetic_energy_and_motion": "N 83%; stretches Si–N"}, {"frequency_cm-1": 849, "symmetry": "A", "area_percent_of_strongest": 8, "kinetic_energy_and_motion": "N 85%; stretches Si–N"}, {"frequency_cm-1": 871, "symmetry": "A", "area_percent_of_strongest": 15, "kinetic_energy_and_motion": "N 75%, Si 23%; stretches Si–N"}, {"frequency_cm-1": 884, "symmetry": "B", "area_percent_of_strongest": 10, "kinetic_energy_and_motion": "N 78%, Si 20%; stretches Si–N"}, {"frequency_cm-1": 910, "symmetry": "B", "area_percent_of_strongest": 9, "kinetic_energy_and_motion": "N 95%; stretches Si–N"}, {"frequency_cm-1": 914, "symmetry": "A", "area_percent_of_strongest": 20, "kinetic_energy_and_motion": "N 89%; stretches Si–N"}], "optical_modes_by_where_symmetry_allows_them": {"Raman and infrared": "17A + 16B"}, "mean_electronic_permittivity": 4.4}, "ground_state": {"method": "r²SCAN", "program": "dft", "energy_above_hull_meV_per_atom": 0, "magnetic_order": "none"}, "notes_on_the_results": {"notes": ["In the vibration at 318 cm⁻¹, with the largest move of an atom taken as 0.1 Å, the first-order changes of length include +0.01 to +0.02 Å for Al–N (1.86 to 1.90 Å long) and −0.10 to +0.09 Å for Ca–N (2.41 to 2.58 Å long, and changing most at 2.52).", "For the three strongest lines, the sites with at least 15% of the kinetic energy are: N2 (34%), N1 (28%) and N3 (24%) in the A line at 318 cm⁻¹; N2 (38%), Al (23%) and Si (17%) in the A line at 263 cm⁻¹; Si (48%), N1 (20%) and Al (18%) in the A line at 556 cm⁻¹. An element's sites are numbered in the structure's order.", "Polar modes are given at their transverse frequencies, with only the Raman area that is scattered within about 15 cm⁻¹ of those. Their longitudinal and oblique waves scatter at other frequencies, up to 1025 cm⁻¹, and are left out of the lines, the total and the shares."]}, "run_times": {"this_property": ["r²SCAN DFPT Γ-point phonons, permittivity and Born charges with their ground state (12 atoms, 64 k-points, further k-points of its own for the field's response): 24 s on 16 vCPUs (AMD EPYC).", "r²SCAN DFPT Raman tensors and χ⁽²⁾ with their ground state (12 atoms, 3×3×3 k-mesh, 80-point k-mesh for the density and further k-points of its own for the field's response): 59 s on 16 vCPUs (AMD EPYC).", "Together these used 22 vCPU-minutes."]}}